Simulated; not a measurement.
{"series": "Adsorption of NHx on hydroxylated monoclinic HfO₂(001), with 7.6 bridging OH per nm²", "what_changes": "the number of H", "about": "These values are gathered from the members' own records, and the series may have further members that aren't given here. A pair of members is compared in the methods that have both. The methods disagree on it if two put it in opposite orders, each by more than any stated margin, and it's otherwise too close to tell if one is within that margin. Signs are counted likewise. A percentage is null where the mean size is within the margin. Agreement between methods doesn't show that they're right.", "quantities": [{"quantity": "adsorption energy, in eV", "methods_and_checks": ["Plane-wave PAW DFT, with one adsorbate in a periodic slab's cell. A learned potential proposed the poses, r²SCAN+rVV10 relaxed the best, and the other functionals took its lowest structure, which they relaxed again on metals and left as it was elsewhere, so another form may be lower in them. Each value is for the lowest structure found in which the adsorbate stays whole, counted from the clean slab and the free adsorbate, and is negative for binding. A member that reacted in every start, or in effect in its lowest structure, is missing. Reactions weren't searched for and no barrier was calculated, so a member with no remark on a lower product may be only metastable too. Members can also differ in their cell, as each one's coverage shows, and unlike surfaces in their slab's thickness and in how fully they're ended."], "members": [{"member": "N", "note": "0.9 per nm²; N bonded to the surface's Hf at 2.13 Å, hydrogen-bonded, with 1 Hf–O and 1 O–H bonds of the slab opened, reaching below the outermost atoms; its class is unchecked against measurements", "r²SCAN+rVV10": -1.59, "rev-vdW-DF2": -1.94, "RPBE-D3": -1.65, "HSE06-D3": -1.65, "ωB97M-V": -1.45}, {"member": "NH2", "note": "0.9 per nm²; N bonded to the surface's Hf at 2.30 Å; its class is unchecked against measurements", "r²SCAN+rVV10": -1.04, "rev-vdW-DF2": -1.03, "RPBE-D3": -0.87, "HSE06-D3": -0.9, "ωB97M-V": -0.91}, {"member": "NH3", "note": "0.9 per nm²; N bonded to the surface's Hf at 2.37 Å, hydrogen-bonded; its class is unchecked against measurements", "r²SCAN+rVV10": -1.19, "rev-vdW-DF2": -1.05, "RPBE-D3": -0.98, "HSE06-D3": -1.13, "ωB97M-V": -1.17}], "agreement": {"margin": 0.05, "all methods": {"on_each_member's_sign": {"agree": 3, "disagree": 0}, "on_each_pair's_order": {"agree": 2, "disagree": 0, "too_close_to_tell": 1}}, "rev-vdW-DF2 against r²SCAN+rVV10": {"on_each_member's_sign": {"agree": 3, "disagree": 0}, "on_each_pair's_order": {"agree": 2, "disagree": 0, "too_close_to_tell": 1}, "mean_difference": -0.0667, "mean_absolute_difference_as_percent_of_the_mean_size": 13.1, "mean_absolute_difference_in_changes_between_members_as_percent_of_their_mean_size": 89.1}, "RPBE-D3 against r²SCAN+rVV10": {"on_each_member's_sign": {"agree": 3, "disagree": 0}, "on_each_pair's_order": {"agree": 3, "disagree": 0}, "mean_difference": 0.107, "mean_absolute_difference_as_percent_of_the_mean_size": 11.5, "mean_absolute_difference_in_changes_between_members_as_percent_of_their_mean_size": 49.1}, "HSE06-D3 against r²SCAN+rVV10": {"on_each_member's_sign": {"agree": 3, "disagree": 0}, "on_each_pair's_order": {"agree": 3, "disagree": 0}, "mean_difference": 0.0467, "mean_absolute_difference_as_percent_of_the_mean_size": 6.8, "mean_absolute_difference_in_changes_between_members_as_percent_of_their_mean_size": 36.4}, "ωB97M-V against r²SCAN+rVV10": {"on_each_member's_sign": {"agree": 3, "disagree": 0}, "on_each_pair's_order": {"agree": 3, "disagree": 0}, "mean_difference": 0.0967, "mean_absolute_difference_as_percent_of_the_mean_size": 7.6, "mean_absolute_difference_in_changes_between_members_as_percent_of_their_mean_size": 21.8}}}]}